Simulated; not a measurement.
{"material": "perovskite BaTiO₃ with 1 Ca for Ba and 1 Hf for Ti in 8 formula units, with its cations in a quasi-random order, stress-free", "wanted": "its energy against competing phases", "series": ["perovskite ATiO₃ with 1 Ca for A and 1 Hf for Ti in 8 formula units, with its cations in a quasi-random order, stress-free: A changes", "perovskite BaTiO₃ with 1 M for Ba and 1 Hf for Ti in 8 formula units, with its cations in a quasi-random order, stress-free: M changes", "perovskite BaTiO₃ with 1 Ca for Ba and 1 M for Ti in 8 formula units, with its cations in a quasi-random order, stress-free: M changes", "perovskite BaTiO₃ with 1 Ca for Ba in 8 formula units, made neutral, with its cations in a quasi-random order, stress-free: what makes it neutral changes", "perovskite BaTiO₃ with n times 1 Ca for Ba and 1 Hf for Ti, with its cations in a quasi-random order, stress-free: the share changes"], "method": "Plane-wave PAW DFT in VASP 6.6.1 (a patched build, r10), at 0 K and without spin, in a neutral periodic cell, Ba₇CaTi₇HfO₂₄. It has a cutoff of 600 eV, mostly the GW potentials, a correction for Pulay stress, and 8 k-points, moved a quarter of a step off Γ. Its cations' order is the one in that cell whose pair correlations are nearest to a random alloy's. The learned potential PET-MAD searched for distortions from 34 shaken starts, and PBEsol relaxed its lowest 3 minima and went on from the lowest. Each functional relaxed the atoms and the lattice itself, and went on downhill wherever a vibration at Γ was unstable, alone or with a strain, whose stiffness was taken from the learned potential. So only distortions with this cell's period were tried. PBEsol then relaxed the cell again from forms in which some or all of its oppositely polarised chains of octahedra were made parallel, and from the forms into which a field of 1 MV/cm, in any functional, had switched it while storing under a quarter of its work. The forms that the field gave in r²SCAN+rVV10 were also relaxed in their own functional. The other functionals relaxed PBEsol's lowest too, and each kept its own lowest. Each other phase has its own search and relaxations, in a cell and on a k-mesh of its own. HSE06's energies are for the r²SCAN+rVV10 structures, as PBEsol's on a fine k-mesh plus the hybrid's change from it on a coarse one.", "definitions": "A formula unit is that of the undoped host, BaTiO₃, with its share of any added or missing atoms. Energies have no zero-point or thermal part, and no surfaces. A cell's framework is the bonds of the cations on Ti's sites, up to 1.3 times each one's mean length. The cell counts as its phase while it keeps most of the ideal framework's bonds, gains few others, and keeps roughly its shape, so it may be tilted, distorted, or rebuilt around a dopant. Coordinations are Hoppe's effective ones. Other compounds of these elements, which weren't tried, may lie lower.", "known_errors": ["These energies have no check against measurements for such oxides.", "In four cases, finer k-meshes moved these energies by up to 1.5 meV per formula unit (6% of that difference), and HSE06's by up to 4 meV (1% of that one).", "A doped cell is one arrangement, and not an average over them. So the arrangement, and the cell's shape, can decide the sign of a change, and of a trend with the share.", "The learned potential slightly favours polar forms. Of the first 135 cells that were searched again from another seed, two ended lower, by 1 and 4 meV per formula unit. "], "a_formula_unit_could_split_into": {"perovskite BaTiO₃": 0.875, "perovskite CaHfO₃": 0.125}, "its energy over the compounds into which it could split, in meV per formula unit": {"r²SCAN+rVV10": 53.8, "PBEsol": 55.8, "LDA": 69.8, "HSE06": 40.4, "methods_agree_on_the_sign": "yes"}, "each_phase_in_r²SCAN+rVV10": {"perovskite": {"space_group": "R3m", "a_b_c_A": [4.012, 4.012, 4.012], "volume_per_formula_unit_A3": 64.56, "mean_bond_A_and_coordination": {"Ba": [2.84, 11.9], "Ca": [2.669, 9.1], "Ti": [1.943, 5.1], "Hf": [2.072, 6.0]}, "framework's_bonds": {"ideal": 48, "lost": 0, "new": 0}, "largest_shift_from_an_ideal_site_A": 0.38, "HSE06_gap_eV": 3.97}, "perovskite BaTiO₃": {"space_group": "R3m", "a_b_c_A": [4.005, 4.005, 4.007], "volume_per_formula_unit_A3": 64.27, "mean_bond_A_and_coordination": {"Ba": [2.829, 11.9], "Ti": [1.952, 5.1]}, "framework's_bonds": {"ideal": 24, "lost": 0, "new": 0}, "largest_shift_from_an_ideal_site_A": 0.19, "HSE06_gap_eV": 3.87}, "perovskite CaHfO₃": {"space_group": "Pnma", "a_b_c_A": [3.98, 3.98, 3.971], "volume_per_formula_unit_A3": 62.87, "mean_bond_A_and_coordination": {"Ca": [2.443, 6.4], "Hf": [2.079, 6.0]}, "framework's_bonds": {"ideal": 24, "lost": 0, "new": 0}, "largest_shift_from_an_ideal_site_A": 0.62, "HSE06_gap_eV": 6.17}}, "run_times": ["a search with the learned potential PET-MAD, 3 runs (20 to 40 atoms): 56 to 197 s each on 16 vCPUs (AMD EPYC, Intel Xeon).", "PBEsol relaxation in VASP, 15 runs (40 atoms): 442 to 1,279 s each on 32 vCPUs (AMD EPYC, Intel Xeon).", "PBEsol forces on displaced atoms in VASP, 16 runs (40 atoms): 1,372 to 4,107 s each on 32 vCPUs (AMD EPYC, Intel Xeon).", "r²SCAN+rVV10 relaxation in VASP, 9 runs (40 atoms): 872 to 3,450 s each on 32 vCPUs (AMD EPYC, Intel Xeon).", "PBEsol permittivity and Born charges by perturbation theory in VASP, 4 runs (40 atoms): 1,962 to 3,559 s each on 32 vCPUs (AMD EPYC, Intel Xeon).", "r²SCAN+rVV10 forces on displaced atoms in VASP, 7 runs (40 atoms): 1,000 to 1,931 s each on 32 vCPUs (AMD EPYC).", "r²SCAN+rVV10 relaxation under constant forces in VASP, 12 runs (40 atoms): 1,021 to 3,237 s each on 32 vCPUs (AMD EPYC, Intel Xeon).", "PBEsol relaxation under constant forces in VASP, 6 runs (40 atoms): 278 to 1,240 s each on 32 vCPUs (AMD EPYC, Intel Xeon).", "LDA relaxation in VASP, 3 runs (40 atoms): 647 to 1,282 s each on 32 vCPUs (AMD EPYC).", "LDA forces on displaced atoms in VASP, 3 runs (40 atoms): 343 to 1,060 s each on 32 vCPUs (AMD EPYC, Intel Xeon).", "LDA permittivity and Born charges by perturbation theory in VASP, 2 runs (40 atoms): 2,148 to 2,615 s each on 32 vCPUs (AMD EPYC).", "LDA relaxation under constant forces in VASP, 4 runs (40 atoms): 583 to 1,090 s each on 32 vCPUs (AMD EPYC).", "r²SCAN+rVV10 levels on a fine mesh in VASP (40 atoms): 1,077 s on 32 vCPUs (AMD EPYC).", "PBEsol levels on a fine mesh in VASP, 2 runs (40 atoms): 995 to 1,284 s each on 32 vCPUs (Intel Xeon).", "LDA levels on a fine mesh in VASP (40 atoms): 671 s on 32 vCPUs (AMD EPYC).", "HSE06 single point in VASP, 3 runs (20 to 40 atoms): 391 to 1,493 s each on 32 vCPUs (AMD EPYC).", "dielectric-dependent hybrid single point in VASP (40 atoms): 1,235 s on 32 vCPUs (AMD EPYC).", "PBEsol relaxation in VASP, 6 runs (20 atoms): 111 to 265 s each on 16 vCPUs (AMD EPYC, Intel Xeon).", "PBEsol forces on displaced atoms in VASP, 4 runs (20 atoms): 459 to 845 s each on 16 vCPUs (AMD EPYC, Intel Xeon).", "r²SCAN+rVV10 relaxation in VASP, 2 runs (20 atoms): 628 to 703 s each on 16 vCPUs (AMD EPYC).", "PBEsol permittivity and Born charges by perturbation theory in VASP, 2 runs (20 atoms): 519 to 1,120 s each on 16 vCPUs (AMD EPYC, Intel Xeon).", "r²SCAN+rVV10 forces on displaced atoms in VASP, 4 runs (20 atoms): 689 to 859 s each on 16 vCPUs (AMD EPYC).", "LDA relaxation in VASP, 2 runs (20 atoms): 174 to 231 s each on 16 vCPUs (AMD EPYC, Intel Xeon).", "LDA forces on displaced atoms in VASP, 3 runs (20 atoms): 153 to 547 s each on 16 vCPUs (AMD EPYC).", "PBEsol levels on a fine mesh in VASP, 2 runs (20 atoms): 204 to 291 s each on 16 vCPUs (AMD EPYC)."]}